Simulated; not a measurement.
{"formula": "Tc2SeS3", "space_group": "P-1", "property": "band gap", "method": {"name": "HSE06, without phonons or spin–orbit coupling, but for the values that name the coupling", "program": "dft", "known_error": "In our tests on 150 semiconductors to which it gave 1 to 4 eV, HSE06 missed the measured gap by 0.3 eV on average, and was up to about 1 eV too narrow in ionic ones."}, "notes": ["HSE06's band edges were sought on its k-mesh, at points where the ground state's bands lie at or near their edges, and where its own levels pointed to a narrower gap. So a place that symmetry doesn't fix is usually taken from those bands, and is only rough.", "Coordinates of k are in the reciprocal axes of the conventional cell."], "values": {"band_gap_eV": 1.32, "gap_type": "indirect", "valence_top_at": "near k = (0.04, −0.21, 0.2)", "conduction_bottom_at": "zone-boundary point k = (0, 0, 0.5)", "least_direct_gap_eV": 1.41, "least_direct_gap_at": "near k = (0.02, −0.14, 0.25)", "band_gap_with_spin_orbit_eV": 1.3}, "structure": {"cell": {"a": 6.423, "b": 6.57, "c": 6.418, "alpha": 91.08, "beta": 104.39, "gamma": 118.91}, "sites": [["Tc", "2i", 0.0117, 0.2076, 0.0022], ["Tc", "2i", 0.4368, 0.1875, 0.0067], ["Se", "2i", 0.2528, 0.6305, 0.2172], ["S", "2i", 0.2346, 0.8532, 0.7532], ["S", "2i", 0.2402, 0.1106, 0.2806], ["S", "2i", 0.278, 0.3943, 0.7868]], "relaxed_in": "r²SCAN+rVV10", "starting_structure": "a guess, made by putting other elements into another crystal's structure, and relaxing or resizing it with learned potentials"}, "ground_state": {"method": "r²SCAN+rVV10", "program": "dft", "energy_above_hull_meV_per_atom": 5, "band_gap_eV": 0.87, "magnetic_order": "none"}, "notes_on_the_results": {"notes": ["The gap with spin–orbit coupling is HSE06's, less the 0.02 eV that the coupling takes from the gap in r²SCAN on this structure."]}, "run_times": {"this_property": ["HSE06 single point with band energies (12 atoms, 80 k-points, bands at 8 k-points): 24 s on 16 vCPUs (AMD EPYC).", "HSE06 single point (12 atoms, 80 k-points): 24 s on 16 vCPUs (AMD EPYC).", "r²SCAN single point (12 atoms, 48 k-points): 19 s on 4 vCPUs (Intel Xeon).", "r²SCAN single point (12 atoms, 180 k-points): 5 s on 16 vCPUs (AMD EPYC).", "r²SCAN single point with band energies, 2 runs (12 atoms, 120 k-points): 7 s (bands at 316 k-points) and 15 s (bands at 67 k-points) on 16 vCPUs.", "r²SCAN+SOC single point with band energies (12 atoms, 80 k-points, with a search for the band edges over many further k-points): 14 s on 16 vCPUs (AMD EPYC).", "Together these used 25 vCPU-minutes.", "Of these, the runs added for a study of the band edges with spin–orbit coupling (methods run: r²SCAN, r²SCAN+SOC) used 12 vCPU-minutes.", "A calculation may also rest on runs that weren't added for it."]}}